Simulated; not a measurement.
{"material": "Fd-3m HfMo₂(110) on R3c BiAlO₃(11-20)", "family": "metals on semiconductors and insulators", "design": {"substrate": "BiAlO3", "film": "HfMo2", "fit": 1}, "method": "One abrupt interface between two stoichiometric slabs in vacuum, at 0 K, with the film strained to the substrate. Indices are on the axes of each space group's standard setting. Each crystal was relaxed beforehand in r²SCAN+rVV10 in VASP. The learned potential PET-MAD ranked its faces and endings, and with D3 chose the arrangement, and but for magnetic metals and some other magnets set the film's thinning and inner displacements and each slab's far face, which DFT holds as they are. r²SCAN+rVV10 in our DFT code (PAW, 480 eV, dipole correction) relaxed up to 6 Å on each side of the interface, and the same atoms of each slab alone, for up to three pairs of endings. The values are those of the pair with the highest work of separation less the cost of its two cuts, which is the potential's less what the bare slabs gain in DFT. Band edges are those of the unstrained bulk crystals in HSE06, plus any spin–orbit shift, lined up by the atoms' potentials in each slab's middle, and followed to the interface along any field there. The spin–orbit shifts of BiAlO₃ are HSE06's own, on that build. They're how far the whole zone's edges move, against the mean potential, when the coupling is turned on.", "check_against_measurements": {"summary": "The barriers were compared with published measurements on 249 pairs, whatever face was measured and with a pair's two barriers related by its measured gap, and were 0.45 eV off for electrons and 0.53 for holes (root mean square), with the largest misses on wide gaps. Their differences between two substrates under one metal beat predicting none, though for electrons only narrowly without the gaps of over 5 eV, but those between two metals on one substrate didn't: they were 0.44 eV off against 0.38, though 70% of those measured at 0.2 eV or more had the right sign. The works were compared with those of 62 pairs, mostly from liquid drops on ceramics or glass and then raised by 28% (the median by which the solid metals' calculated surface energies exceed their liquids' measured surface tensions), and were 0.76 J/m² too high on average, most of all on nitrides, SiC and diamond, and their differences were worse than predicting none (1.04 against 0.54 J/m²). The dipole is unchecked. Where two metals' barriers were calculated to differ by 0.65 eV or more, the measured difference was typically a third of that, so a ranking of metals is the calculation's, and may not hold in real contacts. The 25 electron barriers that were calculated at 0.6 eV or less, with 1.5 eV or more for holes, were 0.5 eV too low on average. About a fifth of the library was added after this comparison: most of its magnets, ordered alloys and semimetals, every crystal of over 24 atoms, and those with Pr, Nd or a noble gas. Eleven electron barriers with those metals, seven of them Cr's, were then 0.77 eV off, or 0.43 without Cr on BN, which was 2.2 eV too low. Three more were stopped unfinished.", "properties": {"electron barrier": {"bar": "missed, with an error in a change of substrate of 0.63 eV, against a bar of 0.40 and 1.31 for predicting no change", "least_change_taken_as_resolved": "0.65 eV"}, "hole barrier": {"bar": "missed, with an error in a change of substrate of 0.80 eV, against a bar of 0.40 and 1.71 for predicting no change", "least_change_taken_as_resolved": "0.8 eV"}}, "failed": {"a barrier's change between two metals on one substrate": "an error of 0.44 eV, against a bar of 0.40 and 0.38 for predicting no change", "work of separation": "an error in a change of 1.04 J/m², against a bar of 0.45 and 0.54 for predicting no change"}}, "known_limit": "Against measurements of liquid metals on crystals with a gap, this method's works of separation did worse than predicting no change. They are those of ideal, clean faces, and can be many times the measured ones, above all on diamond, SiC and nitrides. Our DFT code often warns that a k-mesh, which is shifted off Γ, lacks the crystal's symmetry. For 107 bulk crystals with that warning, the HSE06 gaps were within 0.1 eV of VASP's. Its effect on the slabs is untested.", "warnings": ["Nothing tests how far the two crystals would react in time, or whether this interface could be grown. Other faces, endings or oxygen contents can give very different values."], "caution": "Some of these results are doubtful; see the notes after them.", "substrate": {"formula": "BiAlO3", "space_group": "R3c", "lattice_lengths_A": [5.351, 5.351, 13.242], "face": "(11-20)", "cells_in_the_ending": 1, "outer_planes_before_relaxing": "O₂, Bi₂Al₂O at 1.4 Å, O at 1.7 Å, O₄ at 2.8 Å (the cut goes through a plane of O₄, and leaves it partly filled, with O₂)", "on_the_relaxed_bare_face": "each element's outermost atom lies at a depth of 0.0 Å for O, 0.8 Å for Bi and 1.4 Å for Al", "hse06_gap_eV": 3.56, "r2scan_rvv10_gap_without_spin_orbit_coupling_eV": 3.33, "spin_orbit_coupling_included": true, "bare_ionisation_energy_eV": null, "bare_electron_affinity_eV": null}, "film": {"formula": "HfMo2", "space_group": "Fd-3m", "lattice_lengths_A": [7.535, 7.535, 7.535], "face": "(110)", "cells_in_the_ending": 1, "outer_planes_before_relaxing": "Hf₂Mo₂, Mo₂ at 1.3 Å, Hf₂Mo₂ at 2.7 Å", "on_the_relaxed_bare_face": "each element's outermost atom lies at a depth of 0.0 Å for Mo and 0.1 Å for Hf", "note": "The lattice lengths are the unstrained crystal's, and the bare levels the strained film's.", "bare_work_function_eV": 4.07}, "fit": "1 cell of HfMo₂(110) on 1 of BiAlO₃(11-20), with [1-10] along [1-10-1], in 40.9 Å² and 100 atoms; the film is strained by +1.5% and +0.4% in the plane and −0.9% along its normal", "values": {"electron_barrier_eV": 0.51, "hole_barrier_eV": 3.04, "work_of_separation_J_per_m2": null, "shortest_distance_across_A": 2.0, "interface_dipole_eV": null}, "standard_errors": {"work_of_separation_J_per_m2": null, "interface_dipole_eV": null}, "definitions": {"electron_barrier_eV": "The substrate's conduction edge less the Fermi level.", "hole_barrier_eV": "The Fermi level less the substrate's valence edge.", "work_of_separation_J_per_m2": "The energy to part the interface into two relaxed slabs, with the film still strained.", "shortest_distance_across_A": "The shortest distance between an atom of the substrate and one of the film.", "interface_dipole_eV": "How far joining raises the film's levels against the substrate's, from where a common vacuum level puts them.", "standard_errors": "Rough allowances for tied endings, a field in a slab, charge in r²SCAN's bands or a semimetal's gap on the k-mesh. They aren't statistical, and leave out the method's own error."}, "search": ["BiAlO₃ ends, before relaxing and in one cell of its face, in O₂, Bi₂Al₂O at 1.4 Å, O at 1.7 Å, O₄ at 2.8 Å (the cut goes through a plane of O₄, and leaves it partly filled, with O₂)", "HfMo₂ ends, before relaxing and in one cell of its face, in Hf₂Mo₂, Mo₂ at 1.3 Å, Hf₂Mo₂ at 2.7 Å"], "other_endings": null, "bonding": "shortest distance across 2.00 Å (Hf–O, the film's atom first); contacts within 1.17 times their covalent radii and 0.7 Å of both atoms' shortest: Hf–O 12.2 per nm² at 2.00–2.36 Å, Mo–O 9.8 per nm² at 2.05–2.50 Å, Mo–Bi 2.4 per nm² at 2.84 Å", "structure": {"cell_A": [[5.388, 0.0, 0.0], [0.073, 7.593, 0.0], [0.0, 0.0, 44.8]], "symbols": "O O O Bi Bi Al Al O O O O O O Bi Bi Al Al O O O O O O Bi Bi Al Al O O O O O O Bi Bi Al Al O O O O O O Bi Bi Al Al O O O O O O Bi Bi Al Al O O O O O O Bi Bi Al Al O O O Mo Mo Hf Hf Mo Mo Mo Mo Hf Hf Mo Mo Mo Mo Hf Hf Mo Mo Mo Mo Hf Hf Mo Mo Mo Mo Hf Hf Mo Mo", "substrate_atoms": 70, "positions_from_the_learned_potential_A": [[1.52, 5.85, 6.68], [2.09, 2.39, 6.5], [3.32, 0.11, 7.36], [0.17, 0.0, 7.74], [0.89, 3.89, 7.29], [2.9, 6.04, 7.94], [3.02, 1.84, 7.89], [2.83, 4.23, 8.2], [4.53, 1.93, 8.88], [1.7, 6.45, 9.21], [4.52, 6.17, 9.0], [1.82, 1.91, 9.25], [0.56, 4.07, 10.2], [2.76, 3.93, 10.5], [2.68, 0.22, 10.64], [0.26, 2.15, 10.37], [0.34, 5.93, 10.45], [0.4, 0.29, 10.8], [1.91, 5.86, 11.69], [4.4, 2.4, 11.75], [1.73, 2.33, 11.85], [4.62, 5.86, 11.97], [3.15, 0.26, 12.95], [0.06, 0.04, 13.16], [0.1, 3.84, 13.16], [3.06, 5.91, 13.16], [3.02, 2.12, 13.16], [3.19, 4.06, 13.37], [4.58, 2.07, 14.35], [1.71, 6.17, 14.43], [4.41, 6.17, 14.56], [1.89, 2.07, 14.65], [0.5, 4.06, 15.62], [2.79, 3.84, 15.84], [2.76, 0.04, 15.84], [0.33, 2.12, 15.84], [0.37, 5.91, 15.84], [0.46, 0.26, 16.05], [1.92, 5.86, 17.02], [4.37, 2.37, 17.11], [1.68, 2.37, 17.24], [4.62, 5.86, 17.32], [3.15, 0.26, 18.3], [0.06, 0.04, 18.51], [0.1, 3.84, 18.51], [3.06, 5.91, 18.51], [3.02, 2.12, 18.51], [3.19, 4.06, 18.73], [4.58, 2.02, 19.74], [1.82, 6.08, 19.95], [4.44, 6.19, 19.86], [1.91, 2.05, 20.01], [0.46, 4.08, 21.0], [2.74, 3.97, 21.15], [2.74, 0.18, 20.99], [0.25, 2.07, 21.29], [0.26, 5.99, 21.23], [0.55, 0.22, 21.37], [1.83, 5.47, 22.93], [4.21, 2.28, 22.47], [1.6, 2.41, 22.61], [4.41, 5.88, 22.52], [2.8, 0.21, 24.18], [0.01, 1.14, 25.25], [0.3, 4.08, 23.86], [3.24, 6.14, 23.8], [2.95, 1.87, 23.62], [4.19, 5.39, 25.14], [1.99, 6.25, 26.26], [2.75, 2.66, 25.24], [5.36, 1.45, 38.3], [2.7, 5.28, 38.29], [5.4, 6.22, 37.13], [2.65, 0.51, 37.14], [4.02, 3.36, 37.21], [1.33, 3.36, 37.21], [2.69, 5.29, 35.87], [5.35, 1.44, 35.87], [2.66, 2.42, 34.57], [5.38, 4.32, 34.57], [1.36, 7.16, 34.54], [4.06, 7.16, 34.55], [5.35, 1.47, 33.25], [2.69, 5.26, 33.25], [5.39, 6.21, 31.93], [2.64, 0.52, 31.93], [4.02, 3.36, 31.93], [1.32, 3.37, 31.93], [2.7, 5.26, 30.61], [5.34, 1.46, 30.64], [2.68, 2.42, 29.28], [5.39, 4.33, 29.32], [1.35, 7.18, 29.35], [4.04, 7.16, 29.24], [5.33, 1.48, 28.01], [2.68, 5.27, 27.94], [5.4, 6.11, 26.69], [2.64, 0.59, 26.49], [4.04, 3.44, 26.7], [1.34, 3.29, 26.71]], "relaxed_positions_A": [[1.52, 5.85, 6.68], [2.09, 2.39, 6.5], [3.32, 0.11, 7.36], [0.17, 0.0, 7.74], [0.89, 3.89, 7.29], [2.9, 6.04, 7.94], [3.02, 1.84, 7.89], [2.83, 4.23, 8.2], [4.53, 1.93, 8.88], [1.7, 6.45, 9.21], [4.52, 6.17, 9.0], [1.82, 1.91, 9.25], [0.56, 4.07, 10.2], [2.76, 3.93, 10.5], [2.68, 0.22, 10.64], [0.26, 2.15, 10.37], [0.34, 5.93, 10.45], [0.4, 0.29, 10.8], [1.91, 5.86, 11.69], [4.4, 2.4, 11.75], [1.73, 2.33, 11.85], [4.62, 5.86, 11.97], [3.15, 0.26, 12.95], [0.06, 0.04, 13.16], [0.1, 3.84, 13.16], [3.06, 5.91, 13.16], [3.02, 2.12, 13.16], [3.19, 4.06, 13.37], [4.58, 2.07, 14.35], [1.71, 6.17, 14.43], [4.41, 6.17, 14.56], [1.89, 2.07, 14.65], [0.5, 4.06, 15.62], [2.79, 3.84, 15.84], [2.76, 0.04, 15.84], [0.33, 2.12, 15.84], [0.37, 5.91, 15.84], [0.46, 0.26, 16.05], [1.92, 5.86, 17.02], [4.37, 2.37, 17.11], [1.68, 2.37, 17.24], [4.62, 5.86, 17.32], [3.15, 0.26, 18.3], [0.06, 0.04, 18.51], [0.1, 3.84, 18.51], [3.06, 5.91, 18.51], [3.02, 2.12, 18.51], [3.19, 4.06, 18.73], [4.59, 2.0, 19.67], [1.79, 6.07, 19.89], [4.45, 6.22, 19.85], [1.89, 2.09, 20.0], [0.34, 4.07, 20.93], [2.62, 3.96, 21.15], [2.74, 0.16, 20.97], [0.16, 2.08, 21.3], [0.21, 6.0, 21.33], [0.53, 0.25, 21.35], [1.59, 5.57, 22.77], [4.0, 2.13, 22.32], [1.43, 2.51, 22.67], [4.19, 6.03, 22.46], [2.59, 0.24, 24.16], [-0.16, 1.1, 25.13], [0.09, 4.1, 24.01], [3.0, 6.17, 23.73], [2.8, 1.89, 23.59], [3.86, 5.41, 25.13], [1.79, 6.42, 26.38], [2.57, 2.62, 25.27], [5.25, 1.45, 38.27], [2.59, 5.28, 38.26], [5.29, 6.22, 37.1], [2.54, 0.52, 37.11], [3.91, 3.37, 37.18], [1.22, 3.37, 37.18], [2.59, 5.3, 35.84], [5.24, 1.44, 35.84], [2.56, 2.42, 34.54], [5.27, 4.32, 34.54], [1.26, 7.16, 34.51], [3.95, 7.17, 34.51], [5.24, 1.47, 33.22], [2.58, 5.27, 33.22], [5.29, 6.22, 31.9], [2.54, 0.52, 31.9], [3.91, 3.37, 31.9], [1.22, 3.37, 31.9], [2.57, 5.26, 30.57], [5.24, 1.46, 30.58], [2.56, 2.42, 29.24], [5.26, 4.31, 29.26], [1.23, 7.19, 29.29], [3.93, 7.15, 29.2], [5.19, 1.51, 27.94], [2.54, 5.27, 27.9], [5.22, 6.08, 26.6], [2.5, 0.68, 26.48], [3.83, 3.44, 26.69], [1.12, 3.36, 26.64]], "largest_force_eV_per_A": 0.052}, "notes_on_the_results": {"warnings": ["BiAlO₃'s bare levels, and so the dipole, are those of its partly filled plane, and may be far from a real surface's. So may the line-up, where the crystals hardly bond.", "The joined cell has rearranged, moving an atom of O in BiAlO₃ by 1.8 Å, and another search could end elsewhere.", "The crystals have begun to react or mix, and the values include that. These atoms have lost at least half of their shortest bonds to their own crystal, and are bonded to the other: 1 Bi of BiAlO₃ (from O to Mo) and 2 O of BiAlO₃ (from Al to Hf).", "The comparison with measurements had no search of the whole zone, and took every spin–orbit shift from r²SCAN, so it doesn't test how the edges of BiAlO₃ are found here.", "Another pair of endings ties with the first, in this ranking or in the potential's alone, so its values could have come first."], "why_null": "Values of bare_ionisation_energy_eV, bare_electron_affinity_eV, work_of_separation_J_per_m2, interface_dipole_eV and other_endings that aren't known to be sound are left out."}, "run_times": ["structure search with the learned potential PET-MAD and D3 (100 atoms): 478 s on 16 vCPUs (Intel Xeon).", "r²SCAN+rVV10 potentials and edges of a bulk crystal in our DFT code (10 atoms): 5 s on 16 vCPUs (AMD EPYC).", "HSE06 band edges of a bulk crystal in our DFT code (10 atoms): 10 s on 16 vCPUs (AMD EPYC).", "r²SCAN+rVV10 relaxation of a slab in our DFT code, 7 runs (30 to 100 atoms): 38 to 780 s each on 16 vCPUs (AMD EPYC, Intel Xeon).", "r²SCAN+rVV10 single point of a slab in our DFT code, 7 runs (30 to 100 atoms): 41 to 561 s each on 16 vCPUs (AMD EPYC, Intel Xeon).", "HSE06 band edges of BiAlO₃, at listed points and over the zone, in our DFT code (10 atoms): 27 s on 16 vCPUs (AMD EPYC).", "HSE06 band edges of BiAlO₃ over the zone, without and with spin–orbit coupling, each started from r²SCAN, in our DFT code (10 atoms): 549 s on 16 vCPUs (Intel Xeon)."]}